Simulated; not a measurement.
{"subject": "Segregation of H to the Σ5 (001) twist boundary of Ir (fcc)", "series": ["Guests at the Σ5 (001) twist boundary of Ir (fcc), in which the guest changes", "H at the grain boundaries of Ir (fcc), in which the boundary changes", "H at the Σ5 (001) twist boundary of fcc metals, in which the host changes"], "method": "Plane-wave PAW r²SCAN, at a cutoff of 570 eV, with no spin–orbit coupling, zero-point energy or entropy. The periodic cell has 140 sites and one guest for every 0.74 nm² of the boundary, 8.6 Å from its images. Its size is fixed, and its second boundary, whose atoms are held, is 13.7 Å away. The learned potential PET-MAD proposed forms at the boundary from 88 starts. r²SCAN relaxed 7 of those forms, mostly the likeliest to be lowest. The perfect crystal, in a cell of 108 sites, was searched likewise. The starts had the guest both on sites and in holes, and an atom that it replaces goes to the perfect crystal. The boundary has more symmetry than the whole cell, so some of the forms that were relaxed may be near copies. Only the lowest of any that match is listed. A guest beside a vacancy wasn't tried, and a large one may lie lower there. Relaxations ran to 0.015 eV/Å, looser than the program's default, on 5 k-points with a Gaussian smearing of 0.25 eV. Each energy is a single point on 28 k-points, at a smearing of 0.15 eV, with a search for lower electronic states, extrapolated to no smearing. In those the program solves a few k-points and interpolates to the rest, which isn't its default, and the search's trials take a coarser mesh. The other cells' meshes are about as dense. The other methods are such single points on r²SCAN's lowest structures, scaled to their own volume of Ir: PBEsol (480 eV, lengths × 0.9959) and RPBE (480 eV, lengths × 1.011). Neighbours are an element's atoms up to 1.25 times as far as its nearest. A segregation energy is a form's energy less that of the guest's lowest form in the perfect crystal, so a negative one means that the boundary binds it. Whether the guest would dissolve or precipitate isn't tested.", "known_errors": "In our tests on 14 cases in metals, twice the area moved the lowest segregation energy by 0.04 eV on average (6% of the mean size, and at most 0.20 eV), and the change in the work of separation by 0.05 eV on average (5% of the mean size, and at most 0.39 eV). Harder searches on other potentials found a form over 0.05 eV lower, in the bulk or at the boundary, in none of 40 random cases, and on the faces in 1 of 40.", "lab_check": "This sort missed its lab check, of segregation energies in metals. Differences between guests' enthalpies in one metal were off by 0.43 eV, or 139% of their measured size. The median of three of our higher-energy boundaries stood for a polycrystal. Ours is the lowest site's energy at 0 K, while a measurement is made hot, and averages over many sites.", "clean_boundary": {"method": "r²SCAN", "crystal": "fcc", "sigma": 5, "disorientation_deg": 36.87, "energy_J_m2": 1.34, "excess_volume_A": 0.26, "work_of_separation_J_m2": 4.97, "roomiest_hole_radius_A": 2.02, "roomiest_hole_radius_in_the_bulk_A": 1.92, "repeat_in_coincidence_cells": 1, "found_by": "A search of 1,067 trials on interatomic potentials, ranked by the learned PET-MAD, varied the grains' slide, the boundary's number of atoms and its repeat, at the crystal's composition. r²SCAN relaxed the lowest candidates, and this is the lowest of those that ended soundly, or the simplest that ties with it."}, "in_the_perfect_crystal": [{"form": "interstitial", "r²SCAN": {"nearest_site_of_the_clean_cell_A": 1.92, "guest_to_neighbours_A": {"Ir": [1.96, 1.96, 1.97, 1.97, 1.97, 1.97]}, "guest_Voronoi_volume_A3": 7.6, "largest_move_of_the_host_A": 0.05, "guest_Bader_charge_e": -0.02}}, {"form": "interstitial", "r²SCAN": {"nearest_site_of_the_clean_cell_A": 1.66, "guest_to_neighbours_A": {"Ir": [1.77, 1.77, 1.77, 1.77]}, "guest_Voronoi_volume_A3": 8.7, "largest_move_of_the_host_A": 0.1, "guest_Bader_charge_e": -0.19, "above_the_lowest_eV": 0.16}}], "at_the_boundary": [{"form": "interstitial, on the plane", "r²SCAN": {"nearest_site_of_the_clean_cell_A": 1.8, "guest_to_neighbours_A": {"Ir": [1.85, 1.85, 1.86, 1.86]}, "guest_Voronoi_volume_A3": 10.3, "largest_move_of_the_host_A": 0.06, "guest_Bader_charge_e": -0.11, "segregation_energy_eV": -0.73}}, {"form": "interstitial, on the plane", "r²SCAN": {"nearest_site_of_the_clean_cell_A": 1.73, "guest_to_neighbours_A": {"Ir": [1.81, 1.84, 1.86, 2.13]}, "guest_Voronoi_volume_A3": 9.4, "largest_move_of_the_host_A": 0.08, "guest_Bader_charge_e": -0.09, "segregation_energy_eV": -0.57}}], "lowest_form": {"segregation_energy_eV": {"r²SCAN": -0.73, "PBEsol": -0.63, "RPBE": -0.63}, "agreement": "The methods agree on the sign. In r²SCAN, PBEsol and RPBE the boundary binds the guest. They span 0.10 eV, or 14% of the largest."}, "cohesion": {"method": "The cell is parted at the weakest cut that was found for the clean boundary (others may be as weak) by 13 Å of vacuum, with a dipole correction, and relaxed. The change in the work of separation is the guest's energy on the faces less that in its lowest form at the boundary (Rice and Wang's measure), so a positive one strengthens it and a negative one embrittles it. This is ideal brittle parting, with no plasticity, and it matters only as far as the guest gathers there. r²SCAN relaxed 2 of the potential's forms on the faces.", "lab_check": "This sort passed its lab check, of the sign of a guest's effect on cohesion in metals. Most of those measurements are loose, and the size of the change is unchecked.", "with_the_guest_in_its_lowest_form_on_or_just_under_either_face": {"form": "added, 1.2 Å beyond the outermost plane of a face", "r²SCAN": {"guest_to_neighbours_A": {"Ir": [1.79, 1.79]}, "largest_move_of_the_host_A": 0.03, "guest_Bader_charge_e": -0.15, "change_in_work_function_eV": 0.0, "segregation_energy_eV": -1.82}, "change_in_work_of_separation_eV_per_guest": {"r²SCAN": -1.09, "PBEsol": -1.04, "RPBE": -1.0}, "at_this_coverage": {"r²SCAN": {"J_m2": -0.24, "percent_of_the_clean_work": -4.8}}, "agreement": "The methods agree on the sign. In r²SCAN, PBEsol and RPBE it lowers the work of separation of the boundary. They span 0.09 eV, or 8% of the largest."}, "with_the_guest_left_where_that_cut_finds_it": "the same form"}, "structure": {"about": "The lowest form at the boundary, relaxed in r²SCAN, in Å, from the guest outwards. The boundary is normal to z.", "cell": [[6.079, 6.079, 0.0], [-6.079, 6.079, 0.0], [-1.223, -2.433, 27.438]], "atoms": "H 0.00 0.00 0.00; Ir -1.26 -0.62 -1.20; Ir 1.27 0.62 -1.20; Ir 0.62 1.27 1.21; Ir -0.63 -1.27 1.21; Ir 0.00 3.04 -0.86; Ir 3.04 0.00 0.87; Ir 0.01 -3.05 -0.86; Ir -3.05 0.00 0.87; Ir 1.80 -2.44 1.17; Ir -2.45 1.80 -1.17; Ir 2.45 -1.81 -1.16; Ir -1.81 2.45 1.17; Ir -0.60 1.23 -3.01; Ir 0.61 -1.23 -3.01; Ir -1.24 0.61 3.01; Ir 1.23 -0.61 3.02; Ir -3.63 -1.81 -1.17; Ir 1.81 3.64 1.17; Ir 3.64 1.81 -1.17; Ir -1.81 -3.64 1.17; Ir -1.82 -2.44 -3.02; Ir 1.82 2.44 -3.02; Ir 2.44 1.82 3.03; Ir -2.45 -1.82 3.03; Ir -3.04 0.00 -3.05; Ir 3.05 0.00 -3.05; Ir 0.00 -3.04 3.05; Ir 0.00 3.05 3.06; Ir -4.85 0.60 -1.17; Ir 0.59 -4.85 1.18; Ir -0.60 4.85 1.18; Ir 4.86 -0.59 -1.17; Ir -1.81 3.65 -3.00; Ir 1.81 -3.65 -3.00; Ir 3.64 -1.81 3.01; Ir -3.65 1.81 3.01; Ir -1.20 -0.60 -4.94; Ir 1.21 0.60 -4.94; Ir 0.60 1.21 4.95; Ir -0.61 -1.21 4.95; Ir 4.85 0.61 3.00; Ir -0.60 -4.85 -3.00; Ir 0.61 4.85 -3.00; Ir -4.85 -0.61 3.01; Ir 3.04 0.00 4.94; Ir 0.00 -3.04 -4.94; Ir 0.00 3.04 -4.94; Ir -2.43 1.84 -4.94; Ir -3.05 0.00 4.94; Ir 2.44 -1.84 -4.94; Ir -1.84 2.44 4.94; Ir 1.83 -2.44 4.95; Ir 3.65 1.83 -4.95; Ir -1.84 -3.64 4.95; Ir 2.44 4.25 -4.95; Ir -4.87 0.61 -4.94; Ir 4.88 -0.61 -4.94; Ir -4.25 -2.43 4.96; Ir 0.60 -4.87 4.95; Ir -0.61 4.87 4.95; Ir -0.62 1.22 -6.86; Ir -1.22 0.62 6.86; Ir 0.63 -1.22 -6.86; Ir 1.21 -0.62 6.87; Ir -1.82 -2.42 -6.86; Ir 1.82 2.42 -6.86; Ir -3.04 0.00 -6.86; Ir 3.04 0.00 -6.86; Ir -2.43 -1.81 6.87; Ir 2.43 1.82 6.87; Ir 0.00 3.03 6.88; Ir 0.00 -3.05 6.88; Ir 3.65 -1.81 6.87; Ir 1.82 -3.66 -6.86; Ir -1.82 3.66 -6.86; Ir -3.65 1.82 6.87; Ir 0.63 4.86 -6.86; Ir -4.87 -0.62 6.87; Ir 5.46 1.22 -6.86; Ir -1.22 -5.46 6.86; Ir -1.20 -0.60 -8.78; Ir 1.21 0.61 -8.78; Ir 0.61 1.21 8.79; Ir -0.61 -1.22 8.79; Ir 3.02 0.00 8.78; Ir 0.00 -3.04 -8.78; Ir 0.00 3.04 -8.78; Ir -2.43 1.84 -8.78; Ir 2.44 -1.84 -8.78; Ir -3.05 0.00 8.78; Ir -1.83 2.44 8.79; Ir 1.82 -2.43 8.80; Ir 3.65 1.84 -8.78; Ir -1.83 -3.64 8.79; Ir 2.44 4.25 -8.78; Ir -0.62 4.85 8.79; Ir -4.87 0.61 -8.78; Ir 4.88 -0.61 -8.78; Ir 0.62 -4.87 8.79; Ir -4.26 -2.43 8.79; Ir -1.22 0.61 10.68; Ir -0.60 1.23 -10.72; Ir 0.61 -1.23 -10.72; Ir 1.21 -0.62 10.73; Ir -3.04 0.00 -10.68; Ir 3.04 0.00 -10.68; Ir -1.81 -2.43 -10.72; Ir 1.81 2.43 -10.72; Ir 2.43 1.83 10.72; Ir 0.01 -3.04 10.73; Ir 0.01 3.04 10.73; Ir -2.45 -1.82 10.73; Ir 1.81 -3.64 -10.72; Ir -1.81 3.65 -10.72; Ir 3.63 -1.82 10.73; Ir -3.65 1.83 10.72; Ir 0.61 4.85 -10.72; Ir -4.87 -0.62 10.73; Ir -1.22 -5.47 10.68; Ir 5.48 1.23 -10.72; Ir 1.23 0.60 -12.55; Ir -1.23 -0.59 -12.55; Ir 0.59 1.20 12.55; Ir -0.62 -1.20 12.55; Ir -2.45 1.81 -12.55; Ir 2.44 -1.81 -12.55; Ir -1.82 2.42 12.55; Ir -3.03 0.01 12.56; Ir 3.05 0.01 12.56; Ir 3.63 1.81 -12.55; Ir -1.82 -3.66 12.55; Ir 0.00 -3.04 -12.85; Ir 0.00 3.04 -12.85; Ir 1.82 -2.43 12.85; Ir 4.85 -0.59 -12.55; Ir -4.85 0.60 -12.55; Ir 2.44 4.27 -12.55; Ir 0.59 -4.87 12.55; Ir -0.62 4.88 12.55; Ir -4.26 -2.43 12.85"}, "run_times": ["relaxations with the learned potential PET-MAD, which propose the guest's sites, 3 runs (108 to 140 atoms): 157 to 446 s each on 16 vCPUs (AMD EPYC).", "r²SCAN relaxation, 4 runs (108 to 109 atoms): 135 to 342 s each on 8 vCPUs (AMD EPYC).", "r²SCAN single point, with a search for lower electronic states, in the DFT code, 7 runs (108 to 141 atoms): 302 to 2,809 s each on 16 vCPUs (AMD EPYC, Intel Xeon).", "r²SCAN single point, with a search for lower electronic states, in the DFT code, 2 runs (109 atoms): 42 to 46 s each on one H100.", "PBEsol stresses of the perfect crystal, for its lattice, in the DFT code (1 atoms): 5 s on 16 vCPUs (AMD EPYC).", "PBEsol single point, with a search for lower electronic states, in the DFT code, 6 runs (108 to 141 atoms): 21 to 40 s each on one H200.", "RPBE stresses of the perfect crystal, for its lattice, in the DFT code (1 atoms): 5 s on 16 vCPUs (AMD EPYC).", "RPBE single point, with a search for lower electronic states, in the DFT code (109 atoms): 26 s on one H100.", "RPBE single point, with a search for lower electronic states, in the DFT code, 5 runs (108 to 141 atoms): 22 to 43 s each on one H200.", "r²SCAN relaxation, 5 runs (140 to 141 atoms): 12 to 26 s each on one H200.", "r²SCAN relaxation, 8 runs (140 to 141 atoms): 248 to 521 s each on 16 vCPUs (AMD EPYC, Intel Xeon).", "r²SCAN single point, with a search for lower electronic states, in the DFT code, 3 runs (140 to 141 atoms): 56 to 86 s each on one H200."]}